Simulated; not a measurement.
{"series": "Reactions with SiCl3 in the gas: abstraction, at a precursor's F", "what_changes": "the precursor, which may be a fragment of one or the product of its earlier exchanges, and may never have been made", "about": "These values are gathered from the members' own records, and the series may have further members that aren't given here. A pair of members is compared in the methods that have both. The methods disagree on it if two put it in opposite orders, each by more than any stated margin, and it's otherwise too close to tell if one is within that margin. Signs are counted likewise. A percentage is null where the mean size is within the margin. Agreement between methods doesn't show that they're right.", "quantities": [{"quantity": "the reaction's enthalpy at 298 K, in kJ/mol", "methods_and_checks": ["Single points in def2-TZVPD in PySCF, on ωB97X-D3(BJ) structures (or in a few cases ωB97X-V's) that the learned potential OrbMol-v2 proposed, with harmonic thermal terms. Each is one reaction of free molecules in the gas, which was listed by rule, and the pair may react faster in another way. Against measurements on small molecules, ωB97M-V missed three of our five marks. Its reaction enthalpies are off by 7 kJ/mol on average (8%) in 27 cases with no transition metal, which passed, and by 20 (24%) in 14 with one, which missed. Its 16 rates of abstraction are off threefold on average, which passed. Its 12 other rates are off twentyfold, and their changes between like cases by 106%, which missed. The worst are its only two of transition metals: Ti(NMe2)4 with NH3 is ten million times too slow, for no known reason, and Fe(CO)4 with H2, which changes spin, 20,000 times too fast. Its 20 activation energies are off by 7 kJ/mol (42%), which missed. In that order CCSD(T), which lacks that Ti case, is off by 6%, 16%, elevenfold, eightfold and 21%. Four more cases have no calculated rate. Nearly all the rates are of silanes and germanes, and none is of Mo, W, Ru, Rh or Ir, nor of an exchange between centres, a silylation, an addition to an oxo or a transfer of O."], "members": [{"member": "AlF3 + SiCl3 → AlF2 + SiCl3F", "note": "Its own record has doubts.", "ωB97M-V": -0.5, "PW6B95-D3(BJ)": 2.4, "PBE0-D3(BJ)": 1.6, "r²SCAN-D4": 4.0}, {"member": "GaF3 + SiCl3 → GaF2 + SiCl3F", "note": "Its own record has doubts.", "ωB97M-V": -142.8, "PW6B95-D3(BJ)": -131.0, "PBE0-D3(BJ)": -125.7, "r²SCAN-D4": -127.1}, {"member": "HfF4 + SiCl3 → HfF3 + SiCl3F", "note": "Its own record has doubts.", "ωB97M-V": 12.0, "PW6B95-D3(BJ)": 22.0, "PBE0-D3(BJ)": 25.2, "r²SCAN-D4": 27.7}, {"member": "InF3 + SiCl3 → InF2 + SiCl3F", "ωB97M-V": -223.8, "PW6B95-D3(BJ)": -218.3, "PBE0-D3(BJ)": -212.1, "r²SCAN-D4": -214.5}, {"member": "IrF6 + SiCl3 → IrF5 + SiCl3F (IrF6 as a quartet) (IrF5 as a triplet)", "note": "Its own record has doubts.", "ωB97M-V": -345.1, "PW6B95-D3(BJ)": -313.4, "PBE0-D3(BJ)": -290.2, "r²SCAN-D4": -239.5}, {"member": "MoF5 + SiCl3 → MoF4 + SiCl3F (MoF4 as a triplet)", "note": "Its own record has doubts.", "ωB97M-V": -267.6, "PW6B95-D3(BJ)": -248.7, "PBE0-D3(BJ)": -236.8, "r²SCAN-D4": -200.8}, {"member": "MoF6 + SiCl3 → MoF5 + SiCl3F", "ωB97M-V": -303.4, "PW6B95-D3(BJ)": -279.6, "PBE0-D3(BJ)": -265.4, "r²SCAN-D4": -214.8}, {"member": "MoO2F2 + SiCl3 → MoO2F + SiCl3F", "note": "Its own record has doubts.", "ωB97M-V": -108.9, "PW6B95-D3(BJ)": -89.7, "PBE0-D3(BJ)": -79.9, "r²SCAN-D4": -62.4}, {"member": "MoOF4 + SiCl3 → MoOF3 + SiCl3F", "note": "Its own record has doubts.", "ωB97M-V": -232.7, "PW6B95-D3(BJ)": -211.5, "PBE0-D3(BJ)": -197.8, "r²SCAN-D4": -157.3}, {"member": "NbF5 + SiCl3 → NbF4 + SiCl3F", "ωB97M-V": -141.9, "PW6B95-D3(BJ)": -124.8, "PBE0-D3(BJ)": -115.3, "r²SCAN-D4": -88.1}, {"member": "PtF6 + SiCl3 → PtF5 + SiCl3F (PtF6 as a triplet)", "note": "Its own record has doubts.", "ωB97M-V": -477.9, "PW6B95-D3(BJ)": -440.4, "PBE0-D3(BJ)": -418.7, "r²SCAN-D4": -366.3}, {"member": "ReF6 + SiCl3 → ReF5 + SiCl3F (ReF5 as a triplet)", "note": "Its own record has doubts.", "ωB97M-V": -285.9, "PW6B95-D3(BJ)": -260.4, "PBE0-D3(BJ)": -250.4, "r²SCAN-D4": -210.9}, {"member": "RhF6 + SiCl3 → RhF5 + SiCl3F (RhF6 as a quartet) (RhF5 as a triplet)", "ωB97M-V": -499.5, "PW6B95-D3(BJ)": -460.2, "PBE0-D3(BJ)": -435.9, "r²SCAN-D4": -361.5}, {"member": "RuF5 + SiCl3 → RuF4 + SiCl3F (RuF5 as a quartet) (RuF4 as a quintet)", "ωB97M-V": -412.7, "PW6B95-D3(BJ)": -382.3, "PBE0-D3(BJ)": -372.9, "r²SCAN-D4": -336.9}, {"member": "RuOF4 + SiCl3 → RuOF3 + SiCl3F", "ωB97M-V": -378.8, "PW6B95-D3(BJ)": -355.8, "PBE0-D3(BJ)": -342.2, "r²SCAN-D4": -300.9}, {"member": "SiF4 + SiCl3 → SiF3 + SiCl3F", "ωB97M-V": 36.7, "PW6B95-D3(BJ)": 40.8, "PBE0-D3(BJ)": 39.6, "r²SCAN-D4": 39.6}, {"member": "TaF5 + SiCl3 → TaF4 + SiCl3F", "note": "Its own record has doubts.", "ωB97M-V": -74.7, "PW6B95-D3(BJ)": -60.0, "PBE0-D3(BJ)": -55.0, "r²SCAN-D4": -43.2}, {"member": "TiF4 + SiCl3 → TiF3 + SiCl3F", "ωB97M-V": -112.8, "PW6B95-D3(BJ)": -94.6, "PBE0-D3(BJ)": -80.2, "r²SCAN-D4": -47.8}, {"member": "WF6 + SiCl3 → WF5 + SiCl3F", "note": "Its own record has doubts.", "ωB97M-V": -158.9, "PW6B95-D3(BJ)": -138.4, "PBE0-D3(BJ)": -128.5, "r²SCAN-D4": -92.7}, {"member": "WOF4 + SiCl3 → WOF3 + SiCl3F", "note": "Its own record has doubts.", "ωB97M-V": -118.4, "PW6B95-D3(BJ)": -99.7, "PBE0-D3(BJ)": -92.2, "r²SCAN-D4": -72.5}, {"member": "ZrF4 + SiCl3 → ZrF3 + SiCl3F", "ωB97M-V": 0.2, "PW6B95-D3(BJ)": 12.5, "PBE0-D3(BJ)": 17.3, "r²SCAN-D4": 22.9}], "agreement": {"margin": 4.0, "all methods": {"on_each_member's_sign": {"agree": 19, "disagree": 0, "too_close_to_tell": 2}, "on_each_pair's_order": {"agree": 200, "disagree": 5, "too_close_to_tell": 5}}, "PW6B95-D3(BJ) against ωB97M-V": {"on_each_member's_sign": {"agree": 19, "disagree": 0, "too_close_to_tell": 2}, "on_each_pair's_order": {"agree": 206, "disagree": 1, "too_close_to_tell": 3}, "mean_difference": 19.3, "mean_absolute_difference_as_percent_of_the_mean_size": 9.4, "mean_absolute_difference_in_changes_between_members_as_percent_of_their_mean_size": 6.1}, "PBE0-D3(BJ) against ωB97M-V": {"on_each_member's_sign": {"agree": 19, "disagree": 0, "too_close_to_tell": 2}, "on_each_pair's_order": {"agree": 205, "disagree": 1, "too_close_to_tell": 4}, "mean_difference": 29.6, "mean_absolute_difference_as_percent_of_the_mean_size": 14.3, "mean_absolute_difference_in_changes_between_members_as_percent_of_their_mean_size": 10.0}, "r²SCAN-D4 against ωB97M-V": {"on_each_member's_sign": {"agree": 19, "disagree": 0, "too_close_to_tell": 2}, "on_each_pair's_order": {"agree": 200, "disagree": 4, "too_close_to_tell": 6}, "mean_difference": 56.9, "mean_absolute_difference_as_percent_of_the_mean_size": 27.6, "mean_absolute_difference_in_changes_between_members_as_percent_of_their_mean_size": 23.1}}}, {"quantity": "the enthalpy of the fastest path's highest saddle over the free reactants at 298 K, in kJ/mol", "methods_and_checks": ["Single points in def2-TZVPD in PySCF, on ωB97X-D3(BJ) structures (or in a few cases ωB97X-V's) that the learned potential OrbMol-v2 proposed, with harmonic thermal terms. Each is one reaction of free molecules in the gas, which was listed by rule, and the pair may react faster in another way. Against measurements on small molecules, ωB97M-V missed three of our five marks. Its reaction enthalpies are off by 7 kJ/mol on average (8%) in 27 cases with no transition metal, which passed, and by 20 (24%) in 14 with one, which missed. Its 16 rates of abstraction are off threefold on average, which passed. Its 12 other rates are off twentyfold, and their changes between like cases by 106%, which missed. The worst are its only two of transition metals: Ti(NMe2)4 with NH3 is ten million times too slow, for no known reason, and Fe(CO)4 with H2, which changes spin, 20,000 times too fast. Its 20 activation energies are off by 7 kJ/mol (42%), which missed. In that order CCSD(T), which lacks that Ti case, is off by 6%, 16%, elevenfold, eightfold and 21%. Four more cases have no calculated rate. Nearly all the rates are of silanes and germanes, and none is of Mo, W, Ru, Rh or Ir, nor of an exchange between centres, a silylation, an addition to an oxo or a transfer of O."], "members": [{"member": "AlF3 + SiCl3 → AlF2 + SiCl3F", "note": "Its own record has doubts.", "ωB97M-V": 21.1, "PW6B95-D3(BJ)": 14.6, "PBE0-D3(BJ)": 10.2, "r²SCAN-D4": 7.0}, {"member": "GaF3 + SiCl3 → GaF2 + SiCl3F", "note": "Its own record has doubts.", "ωB97M-V": -26.2, "PW6B95-D3(BJ)": -29.2, "PBE0-D3(BJ)": -29.9, "r²SCAN-D4": -38.0}, {"member": "HfF4 + SiCl3 → HfF3 + SiCl3F", "note": "Its own record has doubts.", "ωB97M-V": 9.1, "PW6B95-D3(BJ)": 10.7, "PBE0-D3(BJ)": 22.5, "r²SCAN-D4": 15.2}, {"member": "MoO2F2 + SiCl3 → MoO2F + SiCl3F", "note": "Its own record has doubts.", "ωB97M-V": 1.1, "PW6B95-D3(BJ)": -1.5, "PBE0-D3(BJ)": 1.7, "r²SCAN-D4": 2.2}, {"member": "MoOF4 + SiCl3 → MoOF3 + SiCl3F", "note": "Its own record has doubts.", "ωB97M-V": -9.1, "PW6B95-D3(BJ)": -24.9, "PBE0-D3(BJ)": -15.4, "r²SCAN-D4": -22.7}, {"member": "NbF5 + SiCl3 → NbF4 + SiCl3F", "ωB97M-V": 6.5, "PW6B95-D3(BJ)": 0.9, "PBE0-D3(BJ)": 5.0, "r²SCAN-D4": 1.3}, {"member": "SiF4 + SiCl3 → SiF3 + SiCl3F", "ωB97M-V": 125.7, "PW6B95-D3(BJ)": 121.3, "PBE0-D3(BJ)": 118.7, "r²SCAN-D4": 114.1}, {"member": "TaF5 + SiCl3 → TaF4 + SiCl3F", "note": "Its own record has doubts.", "ωB97M-V": 11.8, "PW6B95-D3(BJ)": 7.4, "PBE0-D3(BJ)": 11.2, "r²SCAN-D4": 7.4}, {"member": "TiF4 + SiCl3 → TiF3 + SiCl3F", "ωB97M-V": 32.5, "PW6B95-D3(BJ)": 28.5, "PBE0-D3(BJ)": 30.8, "r²SCAN-D4": 26.2}, {"member": "WF6 + SiCl3 → WF5 + SiCl3F", "note": "Its own record has doubts.", "ωB97M-V": 11.9, "PW6B95-D3(BJ)": -3.0, "PBE0-D3(BJ)": 3.0, "r²SCAN-D4": -1.8}, {"member": "WOF4 + SiCl3 → WOF3 + SiCl3F", "note": "Its own record has doubts.", "ωB97M-V": 24.2, "PW6B95-D3(BJ)": 11.4, "PBE0-D3(BJ)": 23.0, "r²SCAN-D4": 13.9}, {"member": "ZrF4 + SiCl3 → ZrF3 + SiCl3F", "ωB97M-V": 13.7, "PW6B95-D3(BJ)": 15.0, "PBE0-D3(BJ)": 26.1, "r²SCAN-D4": 18.6}], "agreement": {"margin": 4.0, "all methods": {"on_each_member's_sign": {"agree": 9, "disagree": 0, "too_close_to_tell": 3}, "on_each_pair's_order": {"agree": 49, "disagree": 3, "too_close_to_tell": 14}}, "PW6B95-D3(BJ) against ωB97M-V": {"on_each_member's_sign": {"agree": 9, "disagree": 0, "too_close_to_tell": 3}, "on_each_pair's_order": {"agree": 51, "disagree": 0, "too_close_to_tell": 15}, "mean_difference": -5.93, "mean_absolute_difference_as_percent_of_the_mean_size": 26.3, "mean_absolute_difference_in_changes_between_members_as_percent_of_their_mean_size": 18.8}, "PBE0-D3(BJ) against ωB97M-V": {"on_each_member's_sign": {"agree": 10, "disagree": 0, "too_close_to_tell": 2}, "on_each_pair's_order": {"agree": 50, "disagree": 2, "too_close_to_tell": 14}, "mean_difference": -1.28, "mean_absolute_difference_as_percent_of_the_mean_size": 23.3, "mean_absolute_difference_in_changes_between_members_as_percent_of_their_mean_size": 23.9}, "r²SCAN-D4 against ωB97M-V": {"on_each_member's_sign": {"agree": 9, "disagree": 0, "too_close_to_tell": 3}, "on_each_pair's_order": {"agree": 50, "disagree": 3, "too_close_to_tell": 13}, "mean_difference": -6.58, "mean_absolute_difference_as_percent_of_the_mean_size": 35.2, "mean_absolute_difference_in_changes_between_members_as_percent_of_their_mean_size": 24.1}}}]}